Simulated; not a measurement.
{"property": "nucleation of a metal on a surface: a small cluster, flat against heaped", "metal": "Pt", "atoms": 5, "substrate": "bare TiC(100)", "series": ["Pt clusters on bare TiC(100), by the number of atoms", "Clusters of 5 atoms on bare TiC(100), by the metal", "Clusters of 5 Pt atoms, by the substrate"], "slab": "The slab was cut from the bulk crystal, with 4 atomic layers. The lowest 2 are held at the bulk's places. Its cell has 104 atoms. ", "method": "Plane-wave PAW DFT, with a dipole correction, a 3×3 k-mesh and 0.15 eV of Gaussian smearing, from which the energies are extrapolated to none. r²SCAN+rVV10 (cutoff 570 eV) chose the structures. RPBE (420 eV) and PBEsol (420 eV) relaxed those again wherever they give a value, with no wider search. All are on r²SCAN+rVV10's lattice. In the DFT code each final energy had a search for lower electronic states with collinear spins, which doesn't try every magnetic order. There is no spin–orbit, zero-point or thermal term, and no vibrations were calculated. The free atom is in each method's lowest state, which needn't be the real atom's.", "search": "The learned potentials PET-MAD-S v1.6.0 and PET-OMat-S v1.0.0 (with D3) and a third one relaxed 470 random, grown and altered starts, and any that split or came within 4.3 Å of its periodic image was dropped. r²SCAN+rVV10 at 450 eV on a 2×2 k-mesh shifted off Γ began to relax 22 of their low structures, and went on with 5, of which 3 had the full settings. A potential also chose some of the relaxations' steps, but every structure here ends on DFT's own forces (at most 0.06 eV/Å, or 0.08 in the other relaxed methods).", "definitions": "A cluster is heaped if an atom sits on top of others, or stands over 1.2 Å above one and clearly further from the slab, so an upright one counts. Any other is called flat, and can be tilted, puckered or even three-dimensional. Either may be a saddle. One under which a bond of the slab has parted counts apart, as reacted. Reactions, alloying and defects weren't searched for. But for their difference, the energies are of the lower of flat and heaped, and a positive binding is a gain.", "known_errors": "This method missed our own marks against measurements. In r²SCAN+rVV10, dimers' binding on metals had a median error of 47% (0.09 eV; always guessing the measured median gives 34%), too strong in 6 of 14, with the right sign in 10 of 11 changes over 0.1 eV. Lone atoms' binding, nearly all on metals, had a median error of 26% (0.53 eV; always guessing the measured median gives 15%), too strong in 21 of 26, with the right sign in 48 of 62 changes over 0.1 eV. Whether the flat cluster of six is the lower gave the observed wetting in 50 of 59 pairs, and wrongly said 'wets' in 9 and 'does not wet' in 0, while guessing that metals alone are wetted gets 50. No nitride, silica or passivated face was among these. A search of twice the effort from another seed, on 25 random pairs of this sort, ended over 0.1 eV lower for 8 of 129 structures and as much higher for 1 (by at most 1.2 eV, or 11% of that one's binding against free atoms). It found 6 forms that the first hadn't, and missed 3. With a denser mesh (and a metal one layer thicker) or a wider sheet, the binding per atom of 12 clusters of four against free atoms moved by at most 0.09 eV (2%). Heaped less flat moved by at most 0.11 eV (10% of its mean size), but for one case whose new search missed the lowest heap, by 2.0 eV.", "doubts": ["Some of these results are doubtful; see the notes after them."], "energies_eV": {"heaped less flat, for the whole cluster (positive if flat is lower)": {"r²SCAN+rVV10": -0.52, "RPBE": -0.65, "PBEsol": -0.51}, "binding per atom, against lone adatoms": {"r²SCAN+rVV10": 0.65, "RPBE": 0.54, "PBEsol": 0.74}, "binding of the last atom, against a lone adatom": {"r²SCAN+rVV10": 1.18, "RPBE": 1.05, "PBEsol": 1.39}, "energy per atom over the bulk metal": {"r²SCAN+rVV10": 0.61, "RPBE": 0.35, "PBEsol": 0.54}, "binding per atom, against free atoms": {"r²SCAN+rVV10": 5.5, "RPBE": 4.47, "PBEsol": 5.87}, "binding against two clusters, of 3 and 2 atoms": {"r²SCAN+rVV10": 1.31, "RPBE": 1.16, "PBEsol": 1.46}}, "agreement_on_the_sign": {"heaped less flat, for the whole cluster (positive if flat is lower)": "all 3 methods agree", "binding per atom, against lone adatoms": "all 3 methods agree"}, "structures_in_r²SCAN+rVV10": {"surface_cell_ang": [[11.02, 0.0], [0.0, 11.02]], "flat": {"shape": "planar", "raised_atoms": 0, "distances_between_neighbours_ang": [2.64, 2.65, 2.76, 2.76, 2.77], "each_atom's_nearest_in_the_slab_ang": ["C 1.95", "C 1.97", "C 1.96", "C 1.95", "C 1.93"], "heights_over_the_clean_slab's_highest_atom_but_H_ang": [1.83, 1.86, 1.9, 1.83, 1.83], "largest_move_of_a_slab_atom_but_H_ang": 0.1, "bader_charge_e": -1.6, "atoms'_Hirshfeld_moments_muB": [0.1, 0.1, 0.1, 0.0, 0.1], "moment_of_the_cell_muB": 0.5, "work_function_eV": 4.39, "binding_within_the_cluster_lifted_off_and_frozen_eV": 11.7, "binding_of_that_frozen_cluster_to_the_slab_eV": 15.3, "distance_to_its_periodic_image_ang": 4.7, "atoms_from_its_middle_ang": ["Pt 0.55 1.56 -0.02", "Pt 1.11 -1.92 0.01", "Pt -1.18 -0.59 0.05", "Pt -3.43 0.79 -0.02", "Pt 2.94 0.15 -0.02"], "nearest_slab_atoms_ang": ["C 3.08 0.22 -1.95", "C -3.78 1.09 -1.91", "C 0.49 1.95 -1.93", "C -1.21 -0.67 -1.90", "C 1.37 -2.38 -1.89", "Ti 0.94 -0.21 -1.97", "Ti -1.64 1.56 -1.92", "Ti -3.36 -1.14 -1.93", "Ti -0.81 -2.84 -1.94", "Ti 3.53 -1.97 -1.94", "Ti 2.65 2.40 -1.93", "Ti 5.17 0.64 -1.93", "Ti 0.07 4.06 -1.95", "Ti -4.18 3.23 -1.96", "Ti 1.79 -4.49 -1.95"]}, "heaped": {"shape": "three-dimensional", "raised_atoms": 1, "distances_between_neighbours_ang": [2.66, 2.66, 2.66, 2.66, 2.75, 2.75, 2.75, 2.75], "each_atom's_nearest_in_the_slab_ang": ["Ti 3.76", "C 1.94", "C 1.94", "C 1.94", "C 1.94"], "heights_over_the_clean_slab's_highest_atom_but_H_ang": [3.65, 1.83, 1.83, 1.83, 1.83], "largest_move_of_a_slab_atom_but_H_ang": 0.11, "bader_charge_e": -1.45, "atoms'_Hirshfeld_moments_muB": [0.0, 0.0, 0.0, 0.0, 0.0], "moment_of_the_cell_muB": 0.0, "work_function_eV": 4.82, "binding_within_the_cluster_lifted_off_and_frozen_eV": 14.48, "binding_of_that_frozen_cluster_to_the_slab_eV": 13.04, "distance_to_its_periodic_image_ang": 7.2, "atoms_from_its_middle_ang": ["Pt 0.00 0.00 1.45", "Pt 0.39 -1.91 -0.36", "Pt -1.90 -0.39 -0.36", "Pt 1.90 0.39 -0.36", "Pt -0.39 1.91 -0.36"], "nearest_slab_atoms_ang": ["C 0.44 -2.17 -2.29", "C -0.44 2.17 -2.29", "C -2.17 -0.44 -2.29", "C 2.17 0.44 -2.29", "Ti 0.00 0.00 -2.30", "Ti 1.74 2.61 -2.25", "Ti -2.61 1.74 -2.25", "Ti 2.61 -1.74 -2.25", "Ti -1.74 -2.61 -2.25", "Ti -0.86 4.26 -2.27", "Ti 0.86 -4.27 -2.27", "Ti -4.26 -0.86 -2.27", "Ti 4.26 0.86 -2.27"]}}, "lone_adatom": {"binding_against_the_free_atom_eV": {"r²SCAN+rVV10": 4.85, "RPBE": 3.93, "PBEsol": 5.13}, "in_r²SCAN+rVV10": {"each_atom's_nearest_in_the_slab_ang": ["C 1.91"], "heights_over_the_clean_slab's_highest_atom_but_H_ang": [1.81], "largest_move_of_a_slab_atom_but_H_ang": 0.09, "bader_charge_e": -0.41, "atoms'_Hirshfeld_moments_muB": [0.0], "moment_of_the_cell_muB": 0.0, "work_function_eV": 4.26}}, "free_atom's_unpaired_electrons": {"r²SCAN+rVV10": 2.0, "RPBE": 2.0, "PBEsol": 2.0}, "bulk_metal_cohesive_energy_eV": {"r²SCAN+rVV10": 6.11, "RPBE": 4.83, "PBEsol": 6.41}, "clean_slab_in_r²SCAN+rVV10": {"work_function_eV": 4.5}, "other_runs": "Those of the lone adatom, the clean slab and the other references are in this pair's record of two atoms, and each smaller cluster's in its own.", "notes_on_the_results": {"doubts": ["With 5 Pt a learned potential gave a lower structure that came too near its periodic image, such as an endless chain, so a larger cell may hold a lower and longer shape.", "The program questioned the state or energy of the free atom in PBEsol (fractionally_occupied_shell)."]}, "run_times": ["relaxations with a learned potential, and not DFT, 5 runs (109 atoms): 1 to 33 s each on one shared H100.", "search for a cluster's structures on the learned potential PET-MAD-S v1.6.0 (109 atoms): 603 s on 8 vCPUs (AMD EPYC).", "search for a cluster's structures on the learned potential PET-OMat-S v1.0.0 (109 atoms): 441 s on 8 vCPUs (AMD EPYC).", "r²SCAN+rVV10 points of a first look at a cluster, in the DFT code, 10 runs (109 atoms): 78 to 283 s each on 8 vCPUs (AMD EPYC, AMD EPYC 9755, Intel Xeon).", "r²SCAN+rVV10 points of a first look at a cluster (first steps chosen on PET-MAD-S v1.6.0, corrected to them), in the DFT code, 7 runs (109 atoms): 104 to 353 s each on 8 vCPUs (AMD EPYC, AMD EPYC 9755, Intel Xeon).", "r²SCAN+rVV10 points of a first look at a cluster (first steps chosen on PET-OMat-S v1.0.0, corrected to them), in the DFT code, 5 runs (109 atoms): 79 to 208 s each on 8 vCPUs (AMD EPYC, AMD EPYC 9755, Intel Xeon).", "r²SCAN+rVV10 points that relax a cluster, with the search for lower states, in the DFT code, 2 runs (109 atoms): 990 to 1,370 s each on 32 vCPUs (AMD EPYC, Intel Xeon).", "r²SCAN+rVV10 points that relax a cluster, with the search for lower states (first steps chosen on PET-OMat-S v1.0.0, corrected to them), in the DFT code (109 atoms): 1,254 s on 32 vCPUs (AMD EPYC).", "RPBE points that relax a cluster, with the search for lower states, in the DFT code, 2 runs (109 atoms): 145 to 729 s each on 32 vCPUs (AMD EPYC, Intel Xeon).", "PBEsol points that relax a cluster, with the search for lower states, in the DFT code, 2 runs (109 atoms): 214 to 332 s each on 32 vCPUs (AMD EPYC, Intel Xeon).", "r²SCAN+rVV10 single points of a cluster lifted off its slab, with the search for lower states, in the DFT code, 2 runs (5 atoms): 294 to 1,418 s each on 8 vCPUs (AMD EPYC 9755)."]}